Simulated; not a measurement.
{"formula": "BaRhPtSn2", "space_group": "P4/nmm", "property": "magnetic ground state among collinear orders", "method": {"name": "r²SCAN", "program": "dft", "known_error": "On metals with no moment on V to Ni or in an f shell in our tests, it told rightly whether a magnet has a net moment or is an antiferromagnet in 4 of 7, gave moments to 7 of 18 that have no magnetic order, and made weak magnets' moments several times too large. Its competing phases and elements may have used any of our builds. Put on one zero, their energies agreed within 0.13 meV per atom in nine of ten, but about one magnetic run in fifty ended in another state."}, "notes": ["The moments are spins alone, and a site's is that within a sphere whose radius is about 0.4 of its atom's shortest bond.", "The values with spin–orbit coupling rest on a further run, with no atom moved and the spins started along c. All the others leave it out.", "The polarisation is averaged over about 0.1 eV."], "caution": "Some of these results are doubtful; see the notes after them.", "structure": {"origin_choice": 2, "cell": {"a": 4.674, "c": 10.864}, "sites": [["Ba", "2c", 0.25, 0.25, 0.2457], ["Rh", "2a", 0.75, 0.25, 0], ["Pt", "2c", 0.25, 0.25, 0.629], ["Sn", "2b", 0.75, 0.25, 0.5], ["Sn", "2c", 0.25, 0.25, 0.8825]], "relaxed_in": "r²SCAN", "starting_structure": "a guess, made by putting other elements into another crystal's structure, and relaxing or resizing it with learned potentials"}, "values": {"magnetic_order": "ferromagnetic", "kind_of_order_is_decided_in_this_method": false, "net_moment_μB_per_formula_unit": 0.11, "magnetisation_T": 0.011, "site_moments_μB": {"Rh": 0.11}, "spin_polarisation_at_fermi_level_percent": 15, "with_spin_orbit": {"sizes_of_spin_moments_μB": {"Rh": 0.15}, "net_spin_moment_μB_per_formula_unit": 0.17}, "without_it_on_the_same_k_points": {"sizes_of_spin_moments_μB": {"Rh": 0.17}, "net_spin_moment_μB_per_formula_unit": 0.19}, "list_of_orders": [{"order": "parallel spins", "energy_meV_per_magnetic_atom": 0}, {"order": "no moments", "energy_meV_per_magnetic_atom": 2.7}]}, "ground_state": {"method": "r²SCAN", "program": "dft", "energy_above_hull_meV_per_atom": 0}, "notes_on_the_results": {"notes": ["By their coarse meshes of k-points, the list's energies can be several meV off.", "The magnetic order is undecided, since the lowest states are too close to rank with confidence. The values are for one of them. DFT often gives a metal weak moments that the real one lacks, so this one's may not be real.", "No state is clearly lower than this one, of those found from six collinear starts. The list's distances and energies, per Rh, are from rougher runs with fewer k-points, on the structure relaxed from parallel spins. With the two compared states relaxed and with the full k-points, the best other state lies 0.4 meV per Rh higher. One rougher run, whose opposed spins are slight within the atomic spheres, ended 0.2 meV per Rh below parallel spins, and isn't counted among the other states.", "Its states at the Fermi level have no value with spin–orbit coupling, since the ground state and the further runs with it and without it don't all have the same net moment, which may or may not be the coupling's doing."]}}